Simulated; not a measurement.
{"reaction": "GeCl4 + HBr → GeBrCl3 + HCl", "what": "Protolysis in the gas: the Br of HBr takes the place of Cl on Ge, and that leaves with its H.", "about": "One reaction of two uncharged molecules in the gas. The first is a precursor for atomic layer or chemical vapour deposition, a fragment of one or the product of its earlier exchanges, and the other a co-reactant, etchant, by-product or radical that it may meet. Such reactions run where doses overlap, and are only analogues of those on a surface. The reaction was listed by rule, so the same pair may react faster in another way, and its molecules may never have been made. Each is taken as a monomer, though some, such as BH3 and many of Al's, dimerise. Formulas show which atoms are joined, and no multiple bonds.", "method": {"program": "PySCF 2.15.1, in Gaussian basis sets with density fitting. Elements beyond Kr have scalar-relativistic core potentials, and lighter ones no relativity.", "search": "The learned potential OrbMol-v2 searched each molecule's shapes, conformers and spins. It sought the path from random guesses with the bonds half made, and by drawing the free molecules together, and followed each saddle down on both sides. Isomers of one complex are taken to interconvert freely.", "structures": "The lowest few forms of each molecule and the lowest path's saddles were relaxed in ωB97X-D3(BJ), in def2-TZVP with def2-SVP on C and H. So were that path's intermediates, and the reactants' complex and the deepest one where the potential binds them by over 34 kJ/mol, in one whole spin. That functional also gave the harmonic vibrations (by finite differences), the dipoles, the Mayer bond orders and the Hirshfeld charges, whose free atoms are spherical, spin-restricted Hartree–Fock ones.", "energies": "Single points on those structures in def2-TZVPD, with no counterpoise correction. ωB97M-V is the main method, and each molecule has the spin that is lowest in it. Open shells are unrestricted, and so is a singlet saddle, pair's complex or molecule with a partly filled d shell, where ωB97X-D3(BJ) finds that lower. Those states were tested for stability only in that functional, from which the others start. The d⁰ molecules of Cr, Ru and Os were tested too, unless a doubt says otherwise, but are taken as open shells only where all four functionals prefer that by 8 kJ/mol or more, since exact exchange favours it. Other singlet molecules are restricted and untested. r²SCAN has no exact exchange, and usually puts barriers too low. Spin–orbit coupling is left out, but for the levels of free O, OH and halogen atoms, which are from separate first-order PBE0 runs in our DFT code.", "CCSD(T)": "On restricted Hartree–Fock orbitals with a frozen core, in def2-TZVPP, plus MP2's change on going to def2-QZVPP. It isn't extrapolated to a complete basis. Transition metals' outer s and p shells, and the d shells of Ga to Br and In to I, are correlated in these valence bases with no counterpoise correction, which overbinds their saddles and complexes (by up to 26 kJ/mol, or 39%, in a few tests in MP2).", "thermal_terms": "Ideal gases at 1 bar, of rigid rotors with unscaled harmonic vibrations, each in one conformer. The entropy of modes under about 100 cm⁻¹ is damped by Grimme's formula. All the methods share these terms.", "rates": "Transition-state theory from the free reactants over each saddle, with Eckart's tunnelling. That is in series with their meeting, as hard spheres 5 Å across, and with the products' parting, by detailed balance with such a meeting (or for a single product, with its falling apart at kT/h). They're forward rates, in the limit of high pressure, with any complex in a steady state. An error of 10 kJ/mol changes one eightfold at 300 °C. The shared entropies' error can be tenfold too, and isn't in the spread."}, "known_errors": ["Against measurements on small molecules, ωB97M-V missed three of our five marks. Its reaction enthalpies are off by 7 kJ/mol on average (8%) in 27 cases with no transition metal, which passed, and by 20 (24%) in 14 with one, which missed. Its 16 rates of abstraction are off threefold on average, which passed. Its 12 other rates are off twentyfold, and their changes between like cases by 106%, which missed. The worst are its only two of transition metals: Ti(NMe2)4 with NH3 is ten million times too slow, for no known reason, and Fe(CO)4 with H2, which changes spin, 20,000 times too fast. Its 20 activation energies are off by 7 kJ/mol (42%), which missed. In that order CCSD(T), which lacks that Ti case, is off by 6%, 16%, elevenfold, eightfold and 21%. Four more cases have no calculated rate. Nearly all the rates are of silanes and germanes, and none is of Mo, W, Ru, Rh or Ir, nor of an exchange between centres, a silylation, an addition to an oxo or a transfer of O.", "In 47 random cases with a rate, most of them small, a separate search from other random starts gave one over ten times higher in 1 (2%), by 300,000 times, and over ten times lower in 2.", "DFT refines only the potential's lowest saddle for a stage, unless that fails. "], "molecules": {"GeCl4": {"spin": "singlet", "reacting_bonds": ["Ge–Cl 2.11 Å, order 1.12"], "charges_e": ["Ge +0.42"], "dipole_D": 0.0, "symmetry_number": 12}, "HBr": {"spin": "singlet", "reacting_bonds": ["H–Br 1.42 Å, order 0.99"], "dipole_D": 0.95, "symmetry_number": 1}, "GeBrCl3": {"spin": "singlet", "reacting_bonds": ["Ge–Br 2.26 Å, order 1.11"], "charges_e": ["Ge +0.40"], "dipole_D": 0.35, "symmetry_number": 3}, "HCl": {"spin": "singlet", "reacting_bonds": ["H–Cl 1.28 Å, order 0.99"], "dipole_D": 1.26, "symmetry_number": 1}}, "reaction_enthalpy_at_298_K_kJ_mol": {"ωB97M-V": -6.0, "PW6B95-D3(BJ)": -7.5, "PBE0-D3(BJ)": -7.9, "r²SCAN-D4": -6.0, "CCSD(T)": -7.0, "range": "1.9 kJ/mol, of values near zero", "signs": "agree"}, "of_which_zero_point_kJ_mol": 0.6, "reaction_entropy_at_298_K_J_mol_K": 10.4, "ωB97M-V_reaction_free_energy_at_1_bar_kJ_mol": {"100 °C": -9.8, "200 °C": -10.7, "300 °C": -11.6, "400 °C": -12.4}, "paths": [{"whole_spin": "singlet", "tries": 192, "path": "The lowest found. A lower one may exist.", "stages": [{"saddle_between": "the reactants' complex and the products' complex, by descents in DFT", "imaginary_mode_cm-1": "488i", "enthalpy_over_the_free_reactants_at_298_K_kJ_mol": {"ωB97M-V": 137.0, "PW6B95-D3(BJ)": 126.7, "PBE0-D3(BJ)": 115.9, "r²SCAN-D4": 112.0, "CCSD(T)": 144.2, "range": "32.2 kJ/mol, 25% of their mean size", "signs": "agree"}, "of_which_zero_point_kJ_mol": -1.7, "entropy_at_298_K_J_mol_K": -131.5, "parting": ["Ge–Cl 2.40 Å, order 0.59", "H–Br 1.79 Å, order 0.36"], "forming": ["Ge–Br 2.58 Å, order 0.64", "H–Cl 1.45 Å, order 0.59"], "charge_on_the_first_reactants_atoms_e": 0.02, "structure_Å": "Cl 0.00 0.00 0.00; Ge 0.99 1.85 -0.33; Cl 2.49 1.18 -1.73; Cl 2.81 2.47 1.11; Cl 0.07 3.34 -1.52; Br -0.14 2.82 1.77; H 1.65 2.84 1.89"}]}], "rates": {"°C": [100, 200, 300, 400], "log10_rate_constant_cm3_per_molecule_and_s": {"ωB97M-V": [-32.4, -28.3, -25.5, -23.5], "PW6B95-D3(BJ)": [-31.0, -27.1, -24.6, -22.7], "PBE0-D3(BJ)": [-29.5, -25.9, -23.6, -21.9], "r²SCAN-D4": [-28.9, -25.5, -23.2, -21.6], "CCSD(T)": [-33.4, -29.1, -26.2, -24.1], "range": [4.5, 3.6, 3.0, 2.5]}, "ωB97M-V_log10_chance_per_collision": [-22.9, -18.8, -16.1, -14.1], "ωB97M-V_limited_at_300_°C_by": "a saddle", "ωB97M-V_tunnelling_factor_at_the_highest_saddle": [1.2, 1.1, 1.1, 1.0]}, "run_times": ["search over shapes, conformers and spins, with the learned potential OrbMol-v2, 4 runs (2 to 5 atoms): 10 to 15 s each on 4 vCPUs (AMD EPYC, Intel Xeon).", "ωB97X-D3(BJ) relaxations and vibrations, and single points in four functionals, in PySCF, 2 runs (5 atoms): 176 to 206 s each on 8 vCPUs (AMD EPYC).", "ωB97X-D3(BJ) relaxations and vibrations, and single points in four functionals, in PySCF, 2 runs (2 atoms): 8 to 10 s each on 4 vCPUs (AMD EPYC).", "search for a reaction's path, with the learned potential OrbMol-v2, 2 runs (7 atoms): 150 to 209 s each on 16 vCPUs (AMD EPYC).", "ωB97X-D3(BJ) saddle search and vibrations, and single points in four functionals, in PySCF (7 atoms): 1,278 s on 8 vCPUs (AMD EPYC).", "CCSD(T) in a triple-zeta basis, and MP2 in that and a quadruple-zeta one, in PySCF (7 atoms): 665 s on 16 vCPUs (AMD EPYC).", "CCSD(T) in a triple-zeta basis, and MP2 in that and a quadruple-zeta one, in PySCF, 2 runs (5 atoms): 247 to 276 s each on 8 vCPUs (AMD EPYC).", "CCSD(T) in a triple-zeta basis, and MP2 in that and a quadruple-zeta one, in PySCF, 2 runs (2 atoms): 4 to 6 s each on 4 vCPUs (AMD EPYC)."]}